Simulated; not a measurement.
{"formula": "MgAuIn2", "space_group": "Cmcm", "property": "plasma frequency and Fermi velocity", "method": {"name": "r²SCAN", "program": "The DFT code and BoltzTraP2 26.3.1", "known_error": "In our tests on 28 metals, its plasma frequencies missed the measured ones by 13% in the median and were mostly too high, most of all in the magnets Fe and FeSn, at 1.7 and 2.6 times the measured."}, "notes": ["BoltzTraP2 interpolated the bands from 1400 irreducible k-points. The sums over the Fermi surface are at 300 K, without spin–orbit coupling. The plasma frequency is Drude's, unscreened. All electrons are taken to have one mean free path λ, which isn't calculated. Correlations that make electrons heavier are left out."], "values": {"plasma_frequency_eV": 5.84, "rms_fermi_velocity_1e5_m_per_s": 9.1, "resistivity_times_mean_free_path_1e-16_ohm_m2": 14.7, "lowest_plasma_frequency_eV": 4.86, "highest_plasma_frequency_eV": 6.53, "resistivity_times_mean_free_path_along_best_axis_1e-16_ohm_m2": 12.7, "resistivity_times_mean_free_path_along_worst_axis_1e-16_ohm_m2": 18.3}, "structure": {"cell": {"a": 4.18, "b": 9.925, "c": 8.448}, "sites": [["Mg", "4c", 0, 0.068, 0.25], ["Au", "4c", 0, 0.7805, 0.25], ["In", "8f", 0, 0.3614, 0.0459]], "relaxed_in": "r²SCAN", "starting_structure": "a guess, made by putting other elements into another crystal's structure, and relaxing or resizing it with learned potentials"}, "ground_state": {"method": "r²SCAN", "program": "dft", "energy_above_hull_meV_per_atom": 53, "magnetic_order": "none"}, "notes_on_the_results": {"notes": ["The plasma frequency is 6.53 eV along c, 6.01 along a and 4.86 along b, with a root mean square of 5.84. On their own k-mesh, these sums have 0.35 states per eV and atom at the Fermi level.", "The resistivity times λ is 12.7 × 10⁻¹⁶ Ω m² along c, 14.2 along a and 18.3 along b, with a harmonic mean of 14.7."]}, "run_times": {"this_property": ["r²SCAN single point with band energies (8 atoms, 240 k-points, bands at 88 k-points): 22 s on 4 vCPUs (AMD EPYC).", "r²SCAN single point with band energies, 6 runs (8 atoms, 240 k-points): from 9 s (bands at 220 k-points) to 27 s (bands at 320 k-points) on 16 vCPUs (AMD EPYC), summing to 1.7 min.", "BoltzTraP2, band interpolation and Boltzmann transport, 4 runs (8 atoms, 5 bands): from 13 s (220 irreducible k-points) to 21 s (1,400 irreducible k-points) on 4 vCPUs (AMD EPYC), summing to 61 s.", "Together these used 32 vCPU-minutes."]}}